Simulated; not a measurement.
{"material": "P6₃/mcm Zr₅Si₃(10-10) on P6₃/mmc WS₂(0001)", "family": "metals on semiconductors and insulators", "design": {"substrate": "WS2", "film": "Zr5Si3", "fit": 1}, "method": "One abrupt interface between two stoichiometric slabs in vacuum, at 0 K, with the film strained to the substrate. Indices are on the axes of each space group's standard setting. Each crystal was relaxed beforehand in r²SCAN+rVV10 in VASP. The learned potential PET-MAD ranked its faces and endings, and with D3 chose the arrangement, and but for magnetic metals and some other magnets set the film's thinning and inner displacements and each slab's far face, which DFT holds as they are. r²SCAN+rVV10 in our DFT code (PAW, 480 eV, dipole correction) relaxed up to 6 Å on each side of the interface, and the same atoms of each slab alone, for up to three pairs of endings. The values are those of the pair with the highest work of separation less the cost of its two cuts, which is the potential's less what the bare slabs gain in DFT. Band edges are those of the unstrained bulk crystals in HSE06, plus any spin–orbit shift from r²SCAN in VASP, lined up by the atoms' potentials in each slab's middle, and followed to the interface along any field there.", "check_against_measurements": {"summary": "The barriers were compared with published measurements on 249 pairs, whatever face was measured and with a pair's two barriers related by its measured gap, and were 0.45 eV off for electrons and 0.53 for holes (root mean square), with the largest misses on wide gaps. Their differences between two substrates under one metal beat predicting none, though for electrons only narrowly without the gaps of over 5 eV, but those between two metals on one substrate didn't: they were 0.44 eV off against 0.38, though 70% of those measured at 0.2 eV or more had the right sign. The works were compared with those of 62 pairs, mostly from liquid drops on ceramics or glass and then raised by 28% (the median by which the solid metals' calculated surface energies exceed their liquids' measured surface tensions), and were 0.76 J/m² too high on average, most of all on nitrides, SiC and diamond, and their differences were worse than predicting none (1.04 against 0.54 J/m²). The dipole is unchecked. Where two metals' barriers were calculated to differ by 0.65 eV or more, the measured difference was typically a third of that, so a ranking of metals is the calculation's, and may not hold in real contacts. The 25 electron barriers that were calculated at 0.6 eV or less, with 1.5 eV or more for holes, were 0.5 eV too low on average. About a fifth of the library was added after this comparison: most of its magnets, ordered alloys and semimetals, every crystal of over 24 atoms, and those with Pr, Nd or a noble gas. Eleven electron barriers with those metals, seven of them Cr's, were then 0.77 eV off, or 0.43 without Cr on BN, which was 2.2 eV too low. Three more were stopped unfinished.", "properties": {"electron barrier": {"bar": "missed, with an error in a change of substrate of 0.63 eV, against a bar of 0.40 and 1.31 for predicting no change", "least_change_taken_as_resolved": "0.65 eV"}, "hole barrier": {"bar": "missed, with an error in a change of substrate of 0.80 eV, against a bar of 0.40 and 1.71 for predicting no change", "least_change_taken_as_resolved": "0.8 eV"}}, "failed": {"a barrier's change between two metals on one substrate": "an error of 0.44 eV, against a bar of 0.40 and 0.38 for predicting no change", "work of separation": "an error in a change of 1.04 J/m², against a bar of 0.45 and 0.54 for predicting no change"}}, "known_limit": "Against measurements of liquid metals on crystals with a gap, this method's works of separation did worse than predicting no change. They are those of ideal, clean faces, and can be many times the measured ones, above all on diamond, SiC and nitrides.", "warnings": ["Nothing tests how far the two crystals would react in time, or whether this interface could be grown. Other faces, endings or oxygen contents can give very different values."], "substrate": {"formula": "WS2", "space_group": "P6_3/mmc", "lattice_lengths_A": [3.167, 3.167, 12.419], "face": "(0001)", "cells_in_the_ending": 1, "outer_planes_before_relaxing": "S, W at 1.6 Å", "on_the_relaxed_bare_face": "each element's outermost atom lies at a depth of 0.0 Å for S and 1.6 Å for W", "hse06_gap_eV": 1.5, "r2scan_rvv10_gap_without_spin_orbit_coupling_eV": 1.11, "spin_orbit_coupling_included": true, "bare_ionisation_energy_eV": 5.46, "bare_electron_affinity_eV": 3.95}, "film": {"formula": "Zr5Si3", "space_group": "P6_3/mcm", "lattice_lengths_A": [7.985, 7.985, 5.552], "face": "(10-10)", "cells_in_the_ending": 1, "outer_planes_before_relaxing": "Zr₂, Zr₂ at 0.5 Å, Si₂ at 0.9 Å, Si₂ at 2.5 Å", "on_the_relaxed_bare_face": "each element's outermost atom lies at a depth of 0.0 Å for Zr and 0.6 Å for Si", "note": "The lattice lengths are the unstrained crystal's, and the bare levels the strained film's.", "bare_work_function_eV": 3.67}, "fit": "2 cells of Zr₅Si₃(10-10) on 10 of WS₂(0001), with [0001] along [1-100], in 86.9 Å² and 184 atoms; the film is strained by −0.8% and −1.2% in the plane and +0.6% along its normal", "values": {"electron_barrier_eV": 0.55, "hole_barrier_eV": 0.95, "work_of_separation_J_per_m2": 1.62, "shortest_distance_across_A": 2.56, "interface_dipole_eV": -0.83}, "standard_errors": {}, "definitions": {"electron_barrier_eV": "The substrate's conduction edge less the Fermi level.", "hole_barrier_eV": "The Fermi level less the substrate's valence edge.", "work_of_separation_J_per_m2": "The energy to part the interface into two relaxed slabs, with the film still strained.", "shortest_distance_across_A": "The shortest distance between an atom of the substrate and one of the film.", "interface_dipole_eV": "How far joining raises the film's levels against the substrate's, from where a common vacuum level puts them."}, "search": ["the learned potential PET-MAD, with D3's dispersion, relaxed 30 placings of 3 pairs of endings, and has a work of separation of 2.11 J/m² for this one", "WS₂ ends, before relaxing and in one cell of its face, in S, W at 1.6 Å", "Zr₅Si₃ ends, before relaxing and in one cell of its face, in Zr₂, Zr₂ at 0.5 Å, Si₂ at 0.9 Å, Si₂ at 2.5 Å"], "other_endings": ["in the same DFT with Zr₅Si₃ ending in Zr₂Si₂, Zr₂ at 1.8 Å, Zr₂ at 2.3 Å, Si₂ at 2.7 Å, which ranks 0.90 J/m² behind: electron barrier 0.47 eV, hole barrier 1.03 eV, dipole −0.71 eV and work of separation 0.73 J/m², with a bare work function of 3.72 eV for Zr₅Si₃ and Zr–S nearest across (its joined cell's furthest atom, of Si, moved 0.17 Å)", "in the same DFT with Zr₅Si₃ ending in Si₂, Zr₂ at 0.4 Å, Zr₂ at 0.9 Å, Zr₂Si₂ at 2.7 Å, which ranks 0.97 J/m² behind: electron barrier 0.58 eV, hole barrier 0.92 eV, dipole −0.08 eV and work of separation 0.59 J/m², with a bare work function of 4.46 eV for Zr₅Si₃ and Si–S nearest across (its joined cell's furthest atom, of Si, moved 0.24 Å)"], "bonding": "shortest distance across 2.56 Å (Zr–S, the film's atom first); contacts within 1.17 times their covalent radii and 0.7 Å of both atoms' shortest: Zr–S 20.7 per nm² at 2.56–3.12 Å", "structure": {"cell_A": [[0.0, 5.486, 0.0], [-15.837, 0.0, 0.0], [0.0, 0.0, 50.4]], "symbols": "S W S S W S S W S S W S S W S S W S S W S S W S S W S S W S S W S S W S S W S S W S S W S S W S S W S S W S S W S S W S S W S S W S S W S S W S S W S S W S S W S S W S S W S S W S S W S S W S S W S S W S S W S S W S S W S S W S S W S S W S Zr Zr Si Si Zr Zr Zr Zr Si Si Si Si Zr Zr Zr Zr Zr Zr Si Si Zr Zr Zr Zr Si Si Si Si Zr Zr Zr Zr Zr Zr Si Si Zr Zr Zr Zr Si Si Si Si Zr Zr Zr Zr Zr Zr Si Si Zr Zr Zr Zr Si Si Si Si Zr Zr Zr Zr", "substrate_atoms": 120, "positions_from_the_learned_potential_A": [[-11.08, 0.91, 7.31], [-12.67, 1.83, 8.87], [-11.09, 0.91, 10.44], [-12.67, 1.83, 13.49], [-11.09, 0.91, 15.05], [-12.67, 1.83, 16.61], [-11.09, 0.91, 19.7], [-12.67, 1.83, 21.26], [-11.09, 0.91, 22.82], [-12.65, 1.8, 25.95], [-11.07, 0.88, 27.51], [-12.69, 1.74, 29.1], [-12.67, 3.66, 7.31], [-14.25, 4.57, 8.87], [-12.67, 3.66, 10.44], [-14.25, 4.57, 13.49], [-12.67, 3.66, 15.05], [-14.25, 4.57, 16.61], [-12.67, 3.66, 19.7], [-14.25, 4.57, 21.26], [-12.67, 3.66, 22.82], [-14.23, 4.55, 25.91], [-12.69, 3.62, 27.51], [-14.33, 4.56, 29.1], [-7.92, 0.91, 7.31], [-9.5, 1.83, 8.87], [-7.92, 0.91, 10.44], [-9.5, 1.83, 13.49], [-7.92, 0.91, 15.05], [-9.5, 1.83, 16.61], [-7.92, 0.91, 19.7], [-9.5, 1.83, 21.26], [-7.92, 0.91, 22.82], [-9.53, 1.8, 25.91], [-7.92, 0.92, 27.43], [-9.43, 1.81, 29.1], [-9.5, 3.66, 7.31], [-11.09, 4.57, 8.87], [-9.5, 3.66, 10.44], [-11.09, 4.57, 13.49], [-9.5, 3.66, 15.05], [-11.09, 4.57, 16.61], [-9.5, 3.66, 19.7], [-11.09, 4.57, 21.26], [-9.5, 3.66, 22.82], [-11.11, 4.54, 25.94], [-9.51, 3.62, 27.47], [-11.07, 4.49, 29.1], [-4.75, 0.91, 7.31], [-6.34, 1.83, 8.87], [-4.75, 0.91, 10.44], [-6.33, 1.83, 13.49], [-4.75, 0.91, 15.05], [-6.33, 1.83, 16.61], [-4.75, 0.91, 19.7], [-6.33, 1.83, 21.26], [-4.75, 0.91, 22.82], [-6.36, 1.86, 25.85], [-4.78, 0.96, 27.41], [-6.34, 1.9, 29.04], [-6.33, 3.66, 7.31], [-7.92, 4.57, 8.87], [-6.33, 3.66, 10.44], [-7.92, 4.57, 13.49], [-6.33, 3.66, 15.05], [-7.92, 4.57, 16.61], [-6.33, 3.66, 19.7], [-7.92, 4.57, 21.26], [-6.33, 3.66, 22.82], [-7.95, 4.57, 25.88], [-6.34, 3.69, 27.41], [-7.91, 4.58, 29.0], [-1.58, 0.91, 7.31], [-3.17, 1.83, 8.87], [-1.58, 0.91, 10.44], [-3.17, 1.83, 13.49], [-1.58, 0.91, 15.05], [-3.17, 1.83, 16.61], [-1.58, 0.91, 19.7], [-3.17, 1.83, 21.26], [-1.58, 0.91, 22.82], [-3.17, 1.87, 25.86], [-1.58, 0.95, 27.42], [-3.21, 1.9, 28.98], [-3.17, 3.66, 7.31], [-4.75, 4.57, 8.87], [-3.17, 3.66, 10.44], [-4.75, 4.57, 13.49], [-3.17, 3.66, 15.05], [-4.75, 4.57, 16.61], [-3.17, 3.66, 19.7], [-4.75, 4.57, 21.26], [-3.17, 3.66, 22.82], [-4.75, 4.61, 25.85], [-3.14, 3.71, 27.41], [-4.72, 4.64, 28.98], [-14.25, 0.91, 7.31], [-0.0, 1.83, 8.87], [-14.25, 0.91, 10.44], [-0.0, 1.83, 13.49], [-14.25, 0.91, 15.05], [-0.0, 1.83, 16.61], [-14.25, 0.91, 19.7], [-0.0, 1.83, 21.26], [-14.25, 0.91, 22.82], [-15.81, 1.83, 25.88], [-14.25, 0.88, 27.47], [-0.02, 1.84, 29.01], [-15.84, 3.66, 7.31], [-1.58, 4.57, 8.87], [-15.84, 3.66, 10.44], [-1.58, 4.57, 13.49], [-0.0, 3.66, 15.05], [-1.58, 4.57, 16.61], [-0.0, 3.66, 19.7], [-1.58, 4.57, 21.26], [-0.0, 3.66, 22.82], [-1.56, 4.6, 25.86], [-0.01, 3.67, 27.44], [-1.58, 4.64, 29.04], [-9.77, 3.29, 43.07], [-14.0, 0.55, 43.07], [-14.95, 3.29, 43.08], [-8.81, 0.54, 43.09], [-12.89, 3.28, 41.42], [-10.88, 0.54, 41.42], [-0.0, 4.66, 40.8], [-0.0, 1.91, 40.8], [-13.42, 0.54, 40.46], [-10.34, 3.29, 40.47], [-14.29, 3.29, 38.91], [-9.47, 0.54, 38.9], [-11.88, 4.66, 38.52], [-11.88, 1.92, 38.53], [-14.83, 0.54, 37.98], [-8.93, 3.29, 37.98], [-13.85, 3.29, 36.21], [-9.91, 0.54, 36.21], [-11.01, 3.29, 36.21], [-12.76, 0.54, 36.21], [-8.92, 3.29, 34.48], [-14.85, 0.55, 34.48], [-11.88, 4.7, 33.91], [-11.89, 1.95, 33.91], [-9.46, 0.59, 33.47], [-14.3, 3.33, 33.47], [-10.31, 3.36, 32.06], [-13.45, 0.61, 32.06], [-7.92, 4.64, 31.62], [-7.93, 1.9, 31.45], [-10.91, 0.69, 31.02], [-12.85, 3.43, 31.02], [-1.85, 3.29, 43.07], [-6.08, 0.55, 43.07], [-7.04, 3.29, 43.08], [-0.89, 0.54, 43.09], [-4.97, 3.28, 41.42], [-2.96, 0.54, 41.42], [-7.92, 4.66, 40.8], [-7.92, 1.91, 40.8], [-5.5, 0.54, 40.46], [-2.43, 3.29, 40.47], [-6.37, 3.29, 38.91], [-1.55, 0.54, 38.9], [-3.96, 4.66, 38.52], [-3.96, 1.92, 38.53], [-6.92, 0.54, 37.98], [-1.01, 3.29, 37.98], [-5.93, 3.29, 36.21], [-1.99, 0.54, 36.21], [-3.09, 3.29, 36.21], [-4.84, 0.54, 36.21], [-0.99, 3.28, 34.48], [-6.93, 0.53, 34.47], [-3.97, 4.62, 33.93], [-3.96, 1.88, 33.93], [-1.53, 0.5, 33.5], [-6.4, 3.24, 33.5], [-2.41, 3.21, 32.05], [-5.52, 0.47, 32.05], [-0.0, 4.65, 31.44], [-0.01, 1.9, 31.62], [-2.96, 0.42, 31.11], [-4.97, 3.16, 31.12]], "relaxed_positions_A": [[-11.08, 0.91, 7.31], [-12.67, 1.83, 8.87], [-11.09, 0.91, 10.44], [-12.67, 1.83, 13.49], [-11.09, 0.91, 15.05], [-12.67, 1.83, 16.61], [-11.09, 0.91, 19.7], [-12.67, 1.83, 21.26], [-11.09, 0.91, 22.82], [-12.65, 1.8, 25.99], [-11.08, 0.87, 27.55], [-12.71, 1.76, 29.15], [-12.67, 3.66, 7.31], [-14.25, 4.57, 8.87], [-12.67, 3.66, 10.44], [-14.25, 4.57, 13.49], [-12.67, 3.66, 15.05], [-14.25, 4.57, 16.61], [-12.67, 3.66, 19.7], [-14.25, 4.57, 21.26], [-12.67, 3.66, 22.82], [-14.23, 4.54, 25.97], [-12.68, 3.61, 27.55], [-14.38, 4.54, 29.12], [-7.92, 0.91, 7.31], [-9.5, 1.83, 8.87], [-7.92, 0.91, 10.44], [-9.5, 1.83, 13.49], [-7.92, 0.91, 15.05], [-9.5, 1.83, 16.61], [-7.92, 0.91, 19.7], [-9.5, 1.83, 21.26], [-7.92, 0.91, 22.82], [-9.53, 1.8, 25.97], [-7.89, 0.85, 27.45], [-9.38, 1.79, 29.12], [-9.5, 3.66, 7.31], [-11.09, 4.57, 8.87], [-9.5, 3.66, 10.44], [-11.09, 4.57, 13.49], [-9.5, 3.66, 15.05], [-11.09, 4.57, 16.61], [-9.5, 3.66, 19.7], [-11.09, 4.57, 21.26], [-9.5, 3.66, 22.82], [-11.11, 4.54, 25.99], [-9.46, 3.67, 27.5], [-11.06, 4.5, 29.15], [-4.75, 0.91, 7.31], [-6.34, 1.83, 8.87], [-4.75, 0.91, 10.44], [-6.33, 1.83, 13.49], [-4.75, 0.91, 15.05], [-6.33, 1.83, 16.61], [-4.75, 0.91, 19.7], [-6.33, 1.83, 21.26], [-4.75, 0.91, 22.82], [-6.36, 1.85, 25.87], [-4.78, 0.93, 27.42], [-6.33, 1.91, 29.06], [-6.33, 3.66, 7.31], [-7.92, 4.57, 8.87], [-6.33, 3.66, 10.44], [-7.92, 4.57, 13.49], [-6.33, 3.66, 15.05], [-7.92, 4.57, 16.61], [-6.33, 3.66, 19.7], [-7.92, 4.57, 21.26], [-6.33, 3.66, 22.82], [-7.97, 4.56, 25.85], [-6.39, 3.71, 27.41], [-7.89, 4.56, 29.1], [-1.58, 0.91, 7.31], [-3.17, 1.83, 8.87], [-1.58, 0.91, 10.44], [-3.17, 1.83, 13.49], [-1.58, 0.91, 15.05], [-3.17, 1.83, 16.61], [-1.58, 0.91, 19.7], [-3.17, 1.83, 21.26], [-1.58, 0.91, 22.82], [-3.18, 1.85, 25.87], [-1.53, 0.96, 27.41], [-3.19, 1.85, 29.01], [-3.17, 3.66, 7.31], [-4.75, 4.57, 8.87], [-3.17, 3.66, 10.44], [-4.75, 4.57, 13.49], [-3.17, 3.66, 15.05], [-4.75, 4.57, 16.61], [-3.17, 3.66, 19.7], [-4.75, 4.57, 21.26], [-3.17, 3.66, 22.82], [-4.74, 4.59, 25.87], [-3.15, 3.67, 27.42], [-4.73, 4.59, 29.01], [-14.25, 0.91, 7.31], [-0.0, 1.83, 8.87], [-14.25, 0.91, 10.44], [0.0, 1.83, 13.49], [-14.25, 0.91, 15.05], [0.0, 1.83, 16.61], [-14.25, 0.91, 19.7], [0.0, 1.83, 21.26], [-14.25, 0.91, 22.82], [-15.79, 1.82, 25.85], [-14.3, 0.93, 27.5], [-0.04, 1.82, 29.1], [-15.84, 3.66, 7.31], [-1.58, 4.57, 8.87], [-15.84, 3.66, 10.44], [-1.58, 4.57, 13.49], [0.0, 3.66, 15.05], [-1.58, 4.57, 16.61], [0.0, 3.66, 19.7], [-1.58, 4.57, 21.26], [0.0, 3.66, 22.82], [-1.57, 4.59, 25.87], [-0.03, 3.59, 27.45], [-1.6, 4.66, 29.06], [-9.77, 3.28, 43.16], [-14.0, 0.54, 43.15], [-14.95, 3.28, 43.17], [-8.81, 0.54, 43.17], [-12.88, 3.28, 41.5], [-10.88, 0.54, 41.5], [-0.0, 4.65, 40.89], [-0.0, 1.91, 40.89], [-13.42, 0.54, 40.55], [-10.34, 3.28, 40.55], [-14.29, 3.28, 38.99], [-9.47, 0.54, 38.99], [-11.88, 4.65, 38.61], [-11.88, 1.91, 38.61], [-14.83, 0.54, 38.06], [-8.93, 3.28, 38.06], [-13.85, 3.28, 36.29], [-9.91, 0.54, 36.29], [-11.01, 3.28, 36.29], [-12.76, 0.54, 36.29], [-8.92, 3.3, 34.56], [-14.84, 0.56, 34.56], [-11.87, 4.68, 33.97], [-11.9, 1.94, 33.97], [-9.47, 0.59, 33.57], [-14.3, 3.34, 33.57], [-10.31, 3.31, 32.11], [-13.45, 0.57, 32.11], [-7.91, 4.64, 31.75], [-7.93, 1.9, 31.46], [-10.89, 0.67, 31.1], [-12.87, 3.41, 31.1], [-1.85, 3.28, 43.16], [-6.08, 0.54, 43.15], [-7.04, 3.28, 43.17], [-0.89, 0.54, 43.17], [-4.97, 3.28, 41.5], [-2.96, 0.54, 41.5], [-7.92, 4.65, 40.89], [-7.92, 1.91, 40.89], [-5.5, 0.54, 40.55], [-2.43, 3.28, 40.55], [-6.37, 3.28, 38.99], [-1.55, 0.54, 38.99], [-3.96, 4.65, 38.61], [-3.96, 1.91, 38.61], [-6.91, 0.54, 38.06], [-1.01, 3.28, 38.06], [-5.93, 3.28, 36.29], [-1.99, 0.54, 36.29], [-3.09, 3.28, 36.29], [-4.84, 0.54, 36.29], [-0.99, 3.27, 34.55], [-6.93, 0.53, 34.55], [-3.97, 4.63, 33.99], [-3.95, 1.88, 33.99], [-1.53, 0.49, 33.59], [-6.4, 3.23, 33.59], [-2.42, 3.24, 32.11], [-5.51, 0.5, 32.12], [0.0, 4.64, 31.46], [-0.01, 1.9, 31.75], [-2.94, 0.43, 31.2], [-4.99, 3.18, 31.2]], "largest_force_eV_per_A": 0.057}, "run_times": ["structure search with the learned potential PET-MAD and D3 (184 atoms): 349 s on 16 vCPUs (AMD EPYC).", "r²SCAN+rVV10 potentials and edges of a bulk crystal in our DFT code (6 atoms): 7 s on 16 vCPUs (AMD EPYC).", "HSE06 band edges of a bulk crystal in our DFT code (6 atoms): 10 s on 16 vCPUs (AMD EPYC).", "r²SCAN+rVV10 relaxation of a slab in our DFT code, 7 runs (64 to 184 atoms): 94 to 2,099 s each on 16 vCPUs (Intel Xeon).", "r²SCAN+rVV10 single point of a slab in our DFT code, 7 runs (64 to 184 atoms): 44 to 592 s each on 16 vCPUs (Intel Xeon)."]}